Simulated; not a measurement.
{"formula": "La3Ni7Si4", "space_group": "C2/m", "property": "Bader charges", "method": {"name": "r²SCAN, with Bader's analysis of the density", "program": "our DFT code", "known_error": "In our tests on over 100 crystals, our DFT code's and VASP's mean charges of an element differed by 0.01 e in the median, and by about 0.3 e at most, in perchlorates, where our DFT code's match a calculation with all the electrons."}, "notes": ["Sites are numbered by element in the order of the structure's list, and are given only where an element's atoms differ by 0.05 e or more.", "A Bader charge is not an oxidation state: in a salt it's usually smaller, and in an alloy it also counts how the atoms share the space.", "Our own script averages the atoms' charges, and gives any maximum of the density on a bond between two like atoms of a non-metal or metalloid to those atoms.", "Electrons between the atoms, as in an electride, count as an atom's unless the density has a maximum there."], "caution": "The crystal's structure or ground state is in some doubt; see the notes after the results.", "structure": {"cell": {"a": 15.837, "b": 3.953, "c": 9.924, "beta": 132.49}, "sites": [["La", "2a", 0, 0, 0], ["La", "4i", 0.3064, 0, 0.3005], ["Ni", "2c", 0, 0, 0.5], ["Ni", "4i", 0.1223, 0, 0.4034], ["Ni", "4i", 0.3021, 0, 1.0044], ["Ni", "4i", 0.4995, 0, 0.7087], ["Si", "4i", 0.1018, 0, 0.8199], ["Si", "4i", 0.3231, 0, 0.6368]], "relaxed_in": "r²SCAN", "starting_structure": "a guess, made by putting other elements into a known structure and scaling its cell"}, "values": {"mean_charges_e": {"La": 1.43, "Ni": -0.5, "Si": -0.2}, "charges_of_unlike_sites_e": {"Ni1": -0.42, "Ni2": -0.62, "Ni3": -0.48, "Ni4": -0.44, "Si1": -0.14, "Si2": -0.25}, "mean_basin_volumes_Å3": {"La": 21.2, "Ni": 14.3, "Si": 16.4}}, "ground_state": {"method": "r²SCAN", "program": "our DFT code", "energy_above_hull_meV_per_atom": 95, "magnetic_order": "none"}, "notes_on_the_results": {"notes": ["The remaining notes are on the crystal's structure and ground state.", "The crystal's relaxation moved far from the starting structure."]}, "run_times": {"this_property": ["Our DFT code, r²SCAN single point with Bader charges (14 atoms, 400 k-points): 22 s on 16 vCPUs (AMD EPYC)."]}}